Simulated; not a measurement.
{"series": "Thermal ALD from NiCl2 and SiH3N(CH3)2", "what_changes": "the film or its face", "about": "These values are gathered from the members' own records, and the series may have further members that aren't given here. A pair of members is compared in the methods that have both. The methods disagree on it if two put it in opposite orders, each by more than any stated margin, and it's otherwise too close to tell if one is within that margin. Signs are counted likewise. A percentage is null where the mean size is within the margin. Agreement between methods doesn't show that they're right.", "quantities": [{"quantity": "the lowest temperature at which the film grows, limited or not, in K", "methods_and_checks": ["Our own mean-field simulations of thermal ALD on one face of the film, every 25 °C from 50 to 650 °C, with rate constants from plane-wave DFT: rev-vdW-DF2's structures and vibrations, and each functional's single points. Doses are 10 Pa of the precursor for 2 s and 100 Pa of each co-reactant for 10 s. optB88-vdW is close kin to rev-vdW-DF2, and RPBE has no dispersion, which can give a molecule a false barrier to landing. The model has only the film's own surface and buries free carbon only where a quantity says so, so it can miss the decomposition that ends a real window. It assumes that by-products never return, so that an uphill cycle can run, that a dose of Si or B limits itself, and that just one layer of a compound film can react in a cycle, and mixes freely. It also assumes that H and a co-reactant's own species don't crowd the precursor's, though in DFT's layers they do. Many windows rest on that, so a note gives rev-vdW-DF2's value with shared crowding where it differs. Each cycle has its own list of steps, whose choice can change a carbon-bearing precursor's growth hundreds of times, and decide whether there is any. A full layer can jam, since a step's products need their whole size in it, which can give a false lack of growth. Growth can be very sensitive to those sizes: making one residue 7% smaller cut one cycle's a hundredfold, and giving fragments that differ only in H their own sizes, in place of one, moved some onsets by over 200 K, in several functionals alike. Growth counts as the film's where it's near its composition, the precursor doesn't go on depositing with its residues, and no one foreign solid stays favoured, with over one atom a nm² of its foreign elements on the face, through all the doses (in unlimited growth, the precursor's) of the last cycle, or of most of the last ones where they swing. One usually is after some dose, so a real film may be impure. Growth doesn't count as self-limited where a longer dose of the precursor, or of a co-reactant with Al or Zn, was found to raise the deposit steeply, to several layers. All four functionals put every checked deposition from a halide, a carbonyl or RuO4 too far uphill, by about half of its enthalpy's mean size, so a lack of growth, or etching, may be false even where they agree. This model missed our pass mark against published processes (70% of each outcome right, and temperatures within 50 K, better than guessing their median and 75% in order). So did an earlier version, whose cases guided its changes. It ran at its own doses, on flat faces, and is fitted to no case, but wasn't built blind to any. Growth counted, self-limited or not, at any temperature that the paper tried, unless one foreign solid stayed favoured. The figures are rev-vdW-DF2's. Its new cases are too few for a pass. Of 6 processes that grew the metal, it grew it in 3, but all of those are just old cases with one more dose. In 6 that grew an oxide or a nitride, it grew no metal, but nothing else either. For 7 precursors, its temperatures of decomposition were a mean 219 K from the published ones (42% of the absolute temperature; +162 K with its sign), or 120 K (23%; +40 K) if their carbon can become graphite, against 85 K for guessing their median. Many of the published ones are only upper bounds, and one is disputed. On the old cases, which are no test of the changes, it grew the metal in 19 of the 24 that did (RPBE in 4, and rev-vdW-DF2 in 2 if every adsorbate crowds every other), and wrongly in 3 of the 11 that didn't. It was off by 78 K (16%; +58 K) in 18 lowest reported temperatures of growth, against 47 K for guessing, and by 267 K (50%; +255 K) in 8 of decomposition, or 126 K (24%; +37 K) with graphite, against 86 K. Temperatures outside 50 to 650 °C count as those ends, and without graphite 9 of the 15 precursors didn't decompose below 650 °C. Most of the processes that grew the metal burn the ligands of Ru, Rh or Ir, and none confirms the model's growth from a chloride, or of a silicide or an aluminide. The model also missed our pass mark on published processes for Co, Cu, Ni, Pt, W and four nitrides, with no silicide or aluminide among them. They were listed beforehand, but the model was then changed after runs on closely related cycles, and a few weren't calculated. In rev-vdW-DF2 it grew the metal in 13 of 15 that did (7 if every adsorbate crowds every other, and 4 in RPBE), though two of those were only a Cu precursor's own decomposition. The count stayed at 13 until more of nitrogen's steps were added, which made it 14, but that came after these results had been seen, so the gain is no test. It grew the metal in just 2 of 12 more that had been set aside as poorer tests. It grew a conducting nitride in 2 of 10 that did, and only from 450 °C. Of 28 that gave an oxide, another nitride or nothing, it wrongly grew the conductor in 11 (4 with that crowding), and nothing in 14. With O₂ or O₃ as the only co-reactant, all 12 processes of Co, Cu, Ni and W really gave oxides, but it gave the metal in 7. It was off by a mean 122 K (23% of the absolute temperature; +89 K with its sign) in 11 lowest reported temperatures of growth, most of all on the nitrides, against 79 K for guessing their median. In 11 temperatures of decomposition, many only bounds and none on Cu or Ni, it was off by 264 K (51%; +264 K), or 135 K (26%; +84 K) with graphite, against 66 K. Those figures count as 650 °C the 2 that didn't grow below that, and the 7 that didn't decompose (1 with graphite)."], "members": [{"member": "NiSi(010)", "note": "None up to 923 K in rev-vdW-DF2 and r²SCAN+rVV10. Perhaps lower in optB88-vdW. At 50 °C in optB88-vdW the deposit's ratio of Si to Ni is over an eighth off 1, so some or all of it is another silicide or the metal, though it counts as NiSi. For this halide the functionals may err downhill. rev-vdW-DF2's enthalpy of NiCl2(g) → Ni(s) + Cl2(g) at 25 °C is 0.29 eV, 63% under CCSD(T)'s 0.78 (which uses the metal's measured sublimation), and optB88-vdW's is near it. So their growth, above all by the precursor alone, may be false or begin too cold. Any metal from the precursor by itself grows at this compound face's rates, though it would soon cover the face, so such growth may be false. In rev-vdW-DF2 NiCl2's dose is over 10,000 times its vapour pressure at 50 to 275 °C, so it would probably just condense there. The model doesn't let it, so any growth there may be false. In rev-vdW-DF2 at 50 to 400 °C a dose converts or removes nearly all of the main solid in the one layer within reach, so with a deeper reach it might go on. Near or below the simulated amounts of Ni*, DFT's layers rebuild the face or react, so their saturation is unsure, and a real face may go on reacting.", "optB88-vdW": 323.0, "RPBE": 373.0}, {"member": "NiSi(111)", "note": "None up to 923 K in rev-vdW-DF2, r²SCAN+rVV10 and optB88-vdW. At 475 to 550 °C in RPBE the deposit's ratio of Si to Ni is over an eighth off 1, so some or all of it is another silicide or the metal, though it counts as NiSi. For this halide the functionals may err downhill. rev-vdW-DF2's enthalpy of NiCl2(g) → Ni(s) + Cl2(g) at 25 °C is 0.29 eV, 63% under CCSD(T)'s 0.78 (which uses the metal's measured sublimation), and optB88-vdW's is near it. So their growth, above all by the precursor alone, may be false or begin too cold. Any metal from the precursor by itself grows at this compound face's rates, though it would soon cover the face, so such growth may be false. In rev-vdW-DF2 NiCl2's dose is over 10,000 times its vapour pressure at 50 to 275 °C, so it would probably just condense there. The model doesn't let it, so any growth there may be false. Growth counts as self-limited at 250 °C in optB88-vdW, though it's unlimited at a lower temperature. Only thresholds tell the two apart, so it may still rise in step with the dose.", "RPBE": 748.0}, {"member": "NiSi₂(111)", "note": "None up to 923 K in RPBE. For this halide the functionals may err downhill. rev-vdW-DF2's enthalpy of NiCl2(g) → Ni(s) + Cl2(g) at 25 °C is 0.29 eV, 63% under CCSD(T)'s 0.78 (which uses the metal's measured sublimation), and optB88-vdW's is near it. So their growth, above all by the precursor alone, may be false or begin too cold. Any metal from the precursor by itself grows at this compound face's rates, though it would soon cover the face, so such growth may be false. In rev-vdW-DF2 NiCl2's dose is over 10,000 times its vapour pressure at 50 to 275 °C, so it would probably just condense there. The model doesn't let it, so any growth there may be false. Near or below the simulated amounts of Ni* and Cl*, DFT's layers rebuild the face or react, so their saturation is unsure, and a real face may go on reacting.", "r²SCAN+rVV10": 473.0, "optB88-vdW": 448.0}, {"member": "δ-Ni₂Si(100)", "note": "None up to 923 K in rev-vdW-DF2, r²SCAN+rVV10, optB88-vdW and RPBE. For this halide the functionals may err downhill. rev-vdW-DF2's enthalpy of NiCl2(g) → Ni(s) + Cl2(g) at 25 °C is 0.29 eV, 63% under CCSD(T)'s 0.78 (which uses the metal's measured sublimation), and optB88-vdW's is near it. So their growth, above all by the precursor alone, may be false or begin too cold. Any metal from the precursor by itself grows at this compound face's rates, though it would soon cover the face, so such growth may be false. In rev-vdW-DF2 NiCl2's dose is over 10,000 times its vapour pressure at 50 to 275 °C, so it would probably just condense there. The model doesn't let it, so any growth there may be false. Growth counts as self-limited at 400 to 650 °C in RPBE, though it's unlimited at a lower temperature. Only thresholds tell the two apart, so it may still rise in step with the dose. In rev-vdW-DF2 at 50 to 400 °C a dose converts or removes nearly all of the main solid in the one layer within reach, so with a deeper reach it might go on. Near or below the simulated amounts of Si*, DFT's layers rebuild the face or react, so their saturation is unsure, and a real face may go on reacting."}]}, {"quantity": "the lowest temperature at which the precursor by itself goes on depositing its metal, or a carbide, nitride, oxide or phosphide of it, in K", "methods_and_checks": ["Our own mean-field simulations of thermal ALD on one face of the film, every 25 °C from 50 to 650 °C, with rate constants from plane-wave DFT: rev-vdW-DF2's structures and vibrations, and each functional's single points. Doses are 10 Pa of the precursor for 2 s and 100 Pa of each co-reactant for 10 s. optB88-vdW is close kin to rev-vdW-DF2, and RPBE has no dispersion, which can give a molecule a false barrier to landing. The model has only the film's own surface and buries free carbon only where a quantity says so, so it can miss the decomposition that ends a real window. It assumes that by-products never return, so that an uphill cycle can run, that a dose of Si or B limits itself, and that just one layer of a compound film can react in a cycle, and mixes freely. It also assumes that H and a co-reactant's own species don't crowd the precursor's, though in DFT's layers they do. Many windows rest on that, so a note gives rev-vdW-DF2's value with shared crowding where it differs. Each cycle has its own list of steps, whose choice can change a carbon-bearing precursor's growth hundreds of times, and decide whether there is any. A full layer can jam, since a step's products need their whole size in it, which can give a false lack of growth. Growth can be very sensitive to those sizes: making one residue 7% smaller cut one cycle's a hundredfold, and giving fragments that differ only in H their own sizes, in place of one, moved some onsets by over 200 K, in several functionals alike. Growth counts as the film's where it's near its composition, the precursor doesn't go on depositing with its residues, and no one foreign solid stays favoured, with over one atom a nm² of its foreign elements on the face, through all the doses (in unlimited growth, the precursor's) of the last cycle, or of most of the last ones where they swing. One usually is after some dose, so a real film may be impure. Growth doesn't count as self-limited where a longer dose of the precursor, or of a co-reactant with Al or Zn, was found to raise the deposit steeply, to several layers. All four functionals put every checked deposition from a halide, a carbonyl or RuO4 too far uphill, by about half of its enthalpy's mean size, so a lack of growth, or etching, may be false even where they agree. This model missed our pass mark against published processes (70% of each outcome right, and temperatures within 50 K, better than guessing their median and 75% in order). So did an earlier version, whose cases guided its changes. It ran at its own doses, on flat faces, and is fitted to no case, but wasn't built blind to any. Growth counted, self-limited or not, at any temperature that the paper tried, unless one foreign solid stayed favoured. The figures are rev-vdW-DF2's. Its new cases are too few for a pass. Of 6 processes that grew the metal, it grew it in 3, but all of those are just old cases with one more dose. In 6 that grew an oxide or a nitride, it grew no metal, but nothing else either. For 7 precursors, its temperatures of decomposition were a mean 219 K from the published ones (42% of the absolute temperature; +162 K with its sign), or 120 K (23%; +40 K) if their carbon can become graphite, against 85 K for guessing their median. Many of the published ones are only upper bounds, and one is disputed. On the old cases, which are no test of the changes, it grew the metal in 19 of the 24 that did (RPBE in 4, and rev-vdW-DF2 in 2 if every adsorbate crowds every other), and wrongly in 3 of the 11 that didn't. It was off by 78 K (16%; +58 K) in 18 lowest reported temperatures of growth, against 47 K for guessing, and by 267 K (50%; +255 K) in 8 of decomposition, or 126 K (24%; +37 K) with graphite, against 86 K. Temperatures outside 50 to 650 °C count as those ends, and without graphite 9 of the 15 precursors didn't decompose below 650 °C. Most of the processes that grew the metal burn the ligands of Ru, Rh or Ir, and none confirms the model's growth from a chloride, or of a silicide or an aluminide. The model also missed our pass mark on published processes for Co, Cu, Ni, Pt, W and four nitrides, with no silicide or aluminide among them. They were listed beforehand, but the model was then changed after runs on closely related cycles, and a few weren't calculated. In rev-vdW-DF2 it grew the metal in 13 of 15 that did (7 if every adsorbate crowds every other, and 4 in RPBE), though two of those were only a Cu precursor's own decomposition. The count stayed at 13 until more of nitrogen's steps were added, which made it 14, but that came after these results had been seen, so the gain is no test. It grew the metal in just 2 of 12 more that had been set aside as poorer tests. It grew a conducting nitride in 2 of 10 that did, and only from 450 °C. Of 28 that gave an oxide, another nitride or nothing, it wrongly grew the conductor in 11 (4 with that crowding), and nothing in 14. With O₂ or O₃ as the only co-reactant, all 12 processes of Co, Cu, Ni and W really gave oxides, but it gave the metal in 7. It was off by a mean 122 K (23% of the absolute temperature; +89 K with its sign) in 11 lowest reported temperatures of growth, most of all on the nitrides, against 79 K for guessing their median. In 11 temperatures of decomposition, many only bounds and none on Cu or Ni, it was off by 264 K (51%; +264 K), or 135 K (26%; +84 K) with graphite, against 66 K. Those figures count as 650 °C the 2 that didn't grow below that, and the 7 that didn't decompose (1 with graphite)."], "members": [{"member": "NiSi(010)", "note": "For this halide the functionals may err downhill. rev-vdW-DF2's enthalpy of NiCl2(g) → Ni(s) + Cl2(g) at 25 °C is 0.29 eV, 63% under CCSD(T)'s 0.78 (which uses the metal's measured sublimation), and optB88-vdW's is near it. So their growth, above all by the precursor alone, may be false or begin too cold. Any metal from the precursor by itself grows at this compound face's rates, though it would soon cover the face, so such growth may be false. In rev-vdW-DF2 NiCl2's dose is over 10,000 times its vapour pressure at 50 to 275 °C, so it would probably just condense there. The model doesn't let it, so any growth there may be false. Near or below the simulated amounts of Ni*, DFT's layers rebuild the face or react, so their saturation is unsure, and a real face may go on reacting.", "rev-vdW-DF2": 448.0, "r²SCAN+rVV10": 923.0, "optB88-vdW": 498.0, "RPBE": 898.0}, {"member": "NiSi(111)", "note": "For this halide the functionals may err downhill. rev-vdW-DF2's enthalpy of NiCl2(g) → Ni(s) + Cl2(g) at 25 °C is 0.29 eV, 63% under CCSD(T)'s 0.78 (which uses the metal's measured sublimation), and optB88-vdW's is near it. So their growth, above all by the precursor alone, may be false or begin too cold. Any metal from the precursor by itself grows at this compound face's rates, though it would soon cover the face, so such growth may be false. In rev-vdW-DF2 NiCl2's dose is over 10,000 times its vapour pressure at 50 to 275 °C, so it would probably just condense there. The model doesn't let it, so any growth there may be false.", "rev-vdW-DF2": 473.0, "r²SCAN+rVV10": 923.0, "optB88-vdW": 498.0, "RPBE": 923.0}, {"member": "NiSi₂(111)", "note": "For this halide the functionals may err downhill. rev-vdW-DF2's enthalpy of NiCl2(g) → Ni(s) + Cl2(g) at 25 °C is 0.29 eV, 63% under CCSD(T)'s 0.78 (which uses the metal's measured sublimation), and optB88-vdW's is near it. So their growth, above all by the precursor alone, may be false or begin too cold. Any metal from the precursor by itself grows at this compound face's rates, though it would soon cover the face, so such growth may be false. In rev-vdW-DF2 NiCl2's dose is over 10,000 times its vapour pressure at 50 to 275 °C, so it would probably just condense there. The model doesn't let it, so any growth there may be false. Near or below the simulated amounts of Ni* and Cl*, DFT's layers rebuild the face or react, so their saturation is unsure, and a real face may go on reacting.", "r²SCAN+rVV10": 923.0, "RPBE": 898.0}, {"member": "δ-Ni₂Si(100)", "note": "For this halide the functionals may err downhill. rev-vdW-DF2's enthalpy of NiCl2(g) → Ni(s) + Cl2(g) at 25 °C is 0.29 eV, 63% under CCSD(T)'s 0.78 (which uses the metal's measured sublimation), and optB88-vdW's is near it. So their growth, above all by the precursor alone, may be false or begin too cold. Any metal from the precursor by itself grows at this compound face's rates, though it would soon cover the face, so such growth may be false. In rev-vdW-DF2 NiCl2's dose is over 10,000 times its vapour pressure at 50 to 275 °C, so it would probably just condense there. The model doesn't let it, so any growth there may be false.", "rev-vdW-DF2": 448.0, "r²SCAN+rVV10": 923.0, "optB88-vdW": 498.0, "RPBE": 898.0}]}, {"quantity": "the width of the film's window of self-limited growth up to 400 °C, in K (25 for each temperature in it)", "methods_and_checks": ["Our own mean-field simulations of thermal ALD on one face of the film, every 25 °C from 50 to 650 °C, with rate constants from plane-wave DFT: rev-vdW-DF2's structures and vibrations, and each functional's single points. Doses are 10 Pa of the precursor for 2 s and 100 Pa of each co-reactant for 10 s. optB88-vdW is close kin to rev-vdW-DF2, and RPBE has no dispersion, which can give a molecule a false barrier to landing. The model has only the film's own surface and buries free carbon only where a quantity says so, so it can miss the decomposition that ends a real window. It assumes that by-products never return, so that an uphill cycle can run, that a dose of Si or B limits itself, and that just one layer of a compound film can react in a cycle, and mixes freely. It also assumes that H and a co-reactant's own species don't crowd the precursor's, though in DFT's layers they do. Many windows rest on that, so a note gives rev-vdW-DF2's value with shared crowding where it differs. Each cycle has its own list of steps, whose choice can change a carbon-bearing precursor's growth hundreds of times, and decide whether there is any. A full layer can jam, since a step's products need their whole size in it, which can give a false lack of growth. Growth can be very sensitive to those sizes: making one residue 7% smaller cut one cycle's a hundredfold, and giving fragments that differ only in H their own sizes, in place of one, moved some onsets by over 200 K, in several functionals alike. Growth counts as the film's where it's near its composition, the precursor doesn't go on depositing with its residues, and no one foreign solid stays favoured, with over one atom a nm² of its foreign elements on the face, through all the doses (in unlimited growth, the precursor's) of the last cycle, or of most of the last ones where they swing. One usually is after some dose, so a real film may be impure. Growth doesn't count as self-limited where a longer dose of the precursor, or of a co-reactant with Al or Zn, was found to raise the deposit steeply, to several layers. All four functionals put every checked deposition from a halide, a carbonyl or RuO4 too far uphill, by about half of its enthalpy's mean size, so a lack of growth, or etching, may be false even where they agree. This model missed our pass mark against published processes (70% of each outcome right, and temperatures within 50 K, better than guessing their median and 75% in order). So did an earlier version, whose cases guided its changes. It ran at its own doses, on flat faces, and is fitted to no case, but wasn't built blind to any. Growth counted, self-limited or not, at any temperature that the paper tried, unless one foreign solid stayed favoured. The figures are rev-vdW-DF2's. Its new cases are too few for a pass. Of 6 processes that grew the metal, it grew it in 3, but all of those are just old cases with one more dose. In 6 that grew an oxide or a nitride, it grew no metal, but nothing else either. For 7 precursors, its temperatures of decomposition were a mean 219 K from the published ones (42% of the absolute temperature; +162 K with its sign), or 120 K (23%; +40 K) if their carbon can become graphite, against 85 K for guessing their median. Many of the published ones are only upper bounds, and one is disputed. On the old cases, which are no test of the changes, it grew the metal in 19 of the 24 that did (RPBE in 4, and rev-vdW-DF2 in 2 if every adsorbate crowds every other), and wrongly in 3 of the 11 that didn't. It was off by 78 K (16%; +58 K) in 18 lowest reported temperatures of growth, against 47 K for guessing, and by 267 K (50%; +255 K) in 8 of decomposition, or 126 K (24%; +37 K) with graphite, against 86 K. Temperatures outside 50 to 650 °C count as those ends, and without graphite 9 of the 15 precursors didn't decompose below 650 °C. Most of the processes that grew the metal burn the ligands of Ru, Rh or Ir, and none confirms the model's growth from a chloride, or of a silicide or an aluminide. The model also missed our pass mark on published processes for Co, Cu, Ni, Pt, W and four nitrides, with no silicide or aluminide among them. They were listed beforehand, but the model was then changed after runs on closely related cycles, and a few weren't calculated. In rev-vdW-DF2 it grew the metal in 13 of 15 that did (7 if every adsorbate crowds every other, and 4 in RPBE), though two of those were only a Cu precursor's own decomposition. The count stayed at 13 until more of nitrogen's steps were added, which made it 14, but that came after these results had been seen, so the gain is no test. It grew the metal in just 2 of 12 more that had been set aside as poorer tests. It grew a conducting nitride in 2 of 10 that did, and only from 450 °C. Of 28 that gave an oxide, another nitride or nothing, it wrongly grew the conductor in 11 (4 with that crowding), and nothing in 14. With O₂ or O₃ as the only co-reactant, all 12 processes of Co, Cu, Ni and W really gave oxides, but it gave the metal in 7. It was off by a mean 122 K (23% of the absolute temperature; +89 K with its sign) in 11 lowest reported temperatures of growth, most of all on the nitrides, against 79 K for guessing their median. In 11 temperatures of decomposition, many only bounds and none on Cu or Ni, it was off by 264 K (51%; +264 K), or 135 K (26%; +84 K) with graphite, against 66 K. Those figures count as 650 °C the 2 that didn't grow below that, and the 7 that didn't decompose (1 with graphite)."], "members": [{"member": "NiSi(010)", "note": "At 50 °C in optB88-vdW the deposit's ratio of Si to Ni is over an eighth off 1, so some or all of it is another silicide or the metal, though it counts as NiSi. For this halide the functionals may err downhill. rev-vdW-DF2's enthalpy of NiCl2(g) → Ni(s) + Cl2(g) at 25 °C is 0.29 eV, 63% under CCSD(T)'s 0.78 (which uses the metal's measured sublimation), and optB88-vdW's is near it. So their growth, above all by the precursor alone, may be false or begin too cold. Any metal from the precursor by itself grows at this compound face's rates, though it would soon cover the face, so such growth may be false. In rev-vdW-DF2 NiCl2's dose is over 10,000 times its vapour pressure at 50 to 275 °C, so it would probably just condense there. The model doesn't let it, so any growth there may be false. In rev-vdW-DF2 at 50 to 400 °C a dose converts or removes nearly all of the main solid in the one layer within reach, so with a deeper reach it might go on. Near or below the simulated amounts of Ni*, DFT's layers rebuild the face or react, so their saturation is unsure, and a real face may go on reacting.", "rev-vdW-DF2": 0.0, "r²SCAN+rVV10": 0.0, "optB88-vdW": 25.0, "RPBE": 325.0}, {"member": "NiSi(111)", "note": "At 475 to 550 °C in RPBE the deposit's ratio of Si to Ni is over an eighth off 1, so some or all of it is another silicide or the metal, though it counts as NiSi. For this halide the functionals may err downhill. rev-vdW-DF2's enthalpy of NiCl2(g) → Ni(s) + Cl2(g) at 25 °C is 0.29 eV, 63% under CCSD(T)'s 0.78 (which uses the metal's measured sublimation), and optB88-vdW's is near it. So their growth, above all by the precursor alone, may be false or begin too cold. Any metal from the precursor by itself grows at this compound face's rates, though it would soon cover the face, so such growth may be false. In rev-vdW-DF2 NiCl2's dose is over 10,000 times its vapour pressure at 50 to 275 °C, so it would probably just condense there. The model doesn't let it, so any growth there may be false. Growth counts as self-limited at 250 °C in optB88-vdW, though it's unlimited at a lower temperature. Only thresholds tell the two apart, so it may still rise in step with the dose.", "rev-vdW-DF2": 0.0, "r²SCAN+rVV10": 0.0, "optB88-vdW": 0.0, "RPBE": 0.0}, {"member": "NiSi₂(111)", "note": "With shared crowding, 75 K. For this halide the functionals may err downhill. rev-vdW-DF2's enthalpy of NiCl2(g) → Ni(s) + Cl2(g) at 25 °C is 0.29 eV, 63% under CCSD(T)'s 0.78 (which uses the metal's measured sublimation), and optB88-vdW's is near it. So their growth, above all by the precursor alone, may be false or begin too cold. Any metal from the precursor by itself grows at this compound face's rates, though it would soon cover the face, so such growth may be false. In rev-vdW-DF2 NiCl2's dose is over 10,000 times its vapour pressure at 50 to 275 °C, so it would probably just condense there. The model doesn't let it, so any growth there may be false. Near or below the simulated amounts of Ni* and Cl*, DFT's layers rebuild the face or react, so their saturation is unsure, and a real face may go on reacting.", "RPBE": 0.0}, {"member": "δ-Ni₂Si(100)", "note": "For this halide the functionals may err downhill. rev-vdW-DF2's enthalpy of NiCl2(g) → Ni(s) + Cl2(g) at 25 °C is 0.29 eV, 63% under CCSD(T)'s 0.78 (which uses the metal's measured sublimation), and optB88-vdW's is near it. So their growth, above all by the precursor alone, may be false or begin too cold. Any metal from the precursor by itself grows at this compound face's rates, though it would soon cover the face, so such growth may be false. In rev-vdW-DF2 NiCl2's dose is over 10,000 times its vapour pressure at 50 to 275 °C, so it would probably just condense there. The model doesn't let it, so any growth there may be false. Growth counts as self-limited at 400 to 650 °C in RPBE, though it's unlimited at a lower temperature. Only thresholds tell the two apart, so it may still rise in step with the dose. In rev-vdW-DF2 at 50 to 400 °C a dose converts or removes nearly all of the main solid in the one layer within reach, so with a deeper reach it might go on. Near or below the simulated amounts of Si*, DFT's layers rebuild the face or react, so their saturation is unsure, and a real face may go on reacting.", "rev-vdW-DF2": 0.0, "r²SCAN+rVV10": 0.0, "optB88-vdW": 0.0, "RPBE": 0.0}]}]}